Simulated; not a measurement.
{"reaction": "Al(CH3CH(CH3)O)(CH3)2 + SiF(OH)(OSiH3)2 → Al(OSiF(OSiH3)2)(CH3CH(CH3)O)(CH3) + CH4", "site": "SiF(OH)(OSiH3)2 stands for a silanol beside a fluoride. The surface is silica.", "what": "Exchange. It breaks Al–C and H–O, and makes Al–O and H–C.", "abbreviations": {"CH3CH(CH3)O": "isopropoxide"}, "about": "In area-selective deposition, unwanted growth often starts at a few sites or flaws of the surface that should stay bare. This is one first reaction at such a site, of a precursor, a fragment of one, an inhibitor, a co-reactant or a by-product. The second reactant is a small molecule that stands for one site of a surface, and its other groups only cap the bonds that would go on into the solid. It's free in the gas, so it lacks the solid's stiffness, crowding and neighbouring sites, and a cap that bends round and binds can set a value or a trend. Each molecule is taken as a monomer, though some dimerise, as many of Al's do. The entropies and rates are those of two free molecules, so they don't give a chance of sticking to a surface. The reaction was listed by rule, so the same pair may react faster in another way, and its molecules may never have been made. A complex may be held by a cap, and needn't be the lowest. Formulas show which atoms were joined at the start, and no multiple bonds.", "method": {"program": "PySCF 2.15.1, in Gaussian basis sets with density fitting. Elements beyond Kr have scalar-relativistic core potentials, and lighter ones no relativity.", "search": "The learned potential OrbMol-v2 searched each molecule's shapes, conformers and spins. It sought the path from random guesses with the bonds half made, and by drawing the free molecules together, and followed each saddle down on both sides. Isomers of one complex are taken to interconvert freely.", "structures": "The lowest few forms of each molecule and the lowest path's saddles were relaxed in ωB97X-D3(BJ), in def2-TZVP with def2-SVP on C and H. So were that path's intermediates, and the reactants' complex and the deepest one where the potential binds them by over 34 kJ/mol, in one whole spin. That functional also gave the harmonic vibrations (by finite differences), the dipoles, the Mayer bond orders and the Hirshfeld charges, whose free atoms are spherical, spin-restricted Hartree–Fock ones.", "energies": "Single points on those structures in def2-TZVPD, with no counterpoise correction. ωB97M-V is the main method, and each molecule has the spin that is lowest in it. Open shells are unrestricted, and so is a singlet saddle, pair's complex or molecule with a partly filled d shell, where ωB97X-D3(BJ) finds that lower. Those states were tested for stability only in that functional, from which the others start. The d⁰ molecules of Cr, Ru and Os were tested too, unless a doubt says otherwise, but are taken as open shells only where all four functionals prefer that by 8 kJ/mol or more, since exact exchange favours it. Other singlet molecules are restricted and untested. r²SCAN has no exact exchange, and usually puts barriers too low. Spin–orbit coupling is left out, but for the levels of free O, OH and halogen atoms, which are from separate first-order PBE0 runs in our DFT code.", "thermal_terms": "Ideal gases at 1 bar, of rigid rotors with unscaled harmonic vibrations, each in one conformer. The entropy of modes under about 100 cm⁻¹ is damped by Grimme's formula. All the methods share these terms.", "rates": "Transition-state theory from the free reactants over each saddle, with Eckart's tunnelling. That is in series with their meeting, as hard spheres 5 Å across, and with the products' parting, by detailed balance with such a meeting (or for a single product, with its falling apart at kT/h). They're forward rates, in the limit of high pressure, with any complex in a steady state. An error of 10 kJ/mol changes one eightfold at 300 °C. The shared entropies' error can be tenfold too, and isn't in the spread."}, "known_errors": ["Against measurements on small molecules, ωB97M-V missed three of our five marks. Its reaction enthalpies are off by 7 kJ/mol on average (8%) in 27 cases with no transition metal, which passed, and by 20 (24%) in 14 with one, which missed. Its 16 rates of abstraction are off threefold on average, which passed. Its 12 other rates are off twentyfold, and their changes between like cases by 106%, which missed. The worst are its only two of transition metals: Ti(NMe2)4 with NH3 is ten million times too slow, for no known reason, and Fe(CO)4 with H2, which changes spin, 20,000 times too fast. Its 20 activation energies are off by 7 kJ/mol (42%), which missed. In that order CCSD(T), which lacks that Ti case, is off by 6%, 16%, elevenfold, eightfold and 21%. Four more cases have no calculated rate. Nearly all the rates are of silanes and germanes, and none is of Mo, W, Ru, Rh or Ir, nor of an exchange between centres, a silylation, an addition to an oxo or a transfer of O.", "In 47 random cases with a rate, most of them small, a separate search from other random starts gave one over ten times higher in 1 (2%), by 300,000 times, and over ten times lower in 2.", "DFT refines only the potential's lowest saddle for a stage, unless that fails. ", "No site's model was checked against a measurement on a surface. So a small difference between two sites may be chance."], "molecules": {"Al(CH3CH(CH3)O)(CH3)2": {"spin": "singlet", "reacting_bonds": ["Al–C 1.95 Å, order 1.08"], "charges_e": ["Al +0.61"], "dipole_D": 0.99, "symmetry_number": 1}, "SiF(OH)(OSiH3)2": {"spin": "singlet", "reacting_bonds": ["H–O 0.96 Å, order 0.93"], "dipole_D": 1.27, "symmetry_number": 1}, "Al(OSiF(OSiH3)2)(CH3CH(CH3)O)(CH3)": {"spin": "singlet", "reacting_bonds": ["Al–O 1.72 Å, order 1.04"], "charges_e": ["Al +0.59"], "dipole_D": 4.69, "symmetry_number": 1}, "CH4": {"spin": "singlet", "reacting_bonds": ["H–C 1.10 Å, order 1.00"], "dipole_D": 0.0, "symmetry_number": 12}}, "reaction_enthalpy_at_298_K_kJ_mol": {"ωB97M-V": -180.4, "PW6B95-D3(BJ)": -190.4, "PBE0-D3(BJ)": -176.2, "r²SCAN-D4": -184.3, "range": "14.2 kJ/mol, 8% of their mean size", "signs": "agree"}, "of_which_zero_point_kJ_mol": 8.2, "reaction_entropy_at_298_K_J_mol_K": -118.5, "ωB97M-V_reaction_free_energy_at_1_bar_kJ_mol": {"100 °C": -136.9, "200 °C": -126.2, "300 °C": -115.5, "400 °C": -104.8}, "paths": [{"whole_spin": "singlet", "tries": 224, "path": "The lowest found. A lower one may exist.", "stages": [{"saddle_between": "the reactants' complex and the products' complex, by descents on the potential, whose saddle is like this one", "imaginary_mode_cm-1": "1187i", "enthalpy_over_the_free_reactants_at_298_K_kJ_mol": {"ωB97M-V": -40.6, "PW6B95-D3(BJ)": -46.0, "PBE0-D3(BJ)": -46.6, "r²SCAN-D4": -52.7, "range": "12.1 kJ/mol, 26% of their mean size", "signs": "agree"}, "of_which_zero_point_kJ_mol": 2.5, "entropy_at_298_K_J_mol_K": -260.9, "parting": ["Al–C 2.09 Å, order 0.76", "H–O 1.16 Å, order 0.46"], "forming": ["Al–O 1.88 Å, order 0.62", "H–C 1.52 Å, order 0.36"], "other_bonds_between_the_two": ["Al–H 1.81 Å, order 0.15"], "charge_on_the_first_reactants_atoms_e": 0.06, "structure_Å": "Al 0.00 0.00 0.00; C -1.41 1.53 -0.23; H -1.38 2.18 0.65; H -1.71 2.15 -1.10; H -2.26 0.82 -0.12; C 0.70 -0.09 1.81; H 1.04 0.90 2.16; H -0.06 -0.45 2.52; H 1.57 -0.78 1.87; C -0.22 -3.42 0.42; H 0.75 -3.67 -0.03; H -0.04 -2.87 1.36; H -0.74 -4.36 0.67; C -1.06 -2.58 -0.54; H -1.23 -3.17 -1.46; C -2.41 -2.22 0.06; H -2.27 -1.64 1.00; H -2.99 -3.12 0.31; H -3.00 -1.61 -0.64; O -0.36 -1.40 -0.94; O 0.92 1.02 -1.28; H -0.11 1.49 -1.02; Si 1.16 0.53 -2.84; F 1.89 1.72 -3.59; O -0.26 0.30 -3.57; Si -1.34 -0.92 -3.80; H -2.47 -0.79 -2.86; H -0.69 -2.24 -3.68; H -1.85 -0.76 -5.19; O 2.12 -0.75 -2.88; Si 2.54 -2.08 -2.01; H 2.55 -1.77 -0.56; H 1.62 -3.21 -2.30; H 3.91 -2.45 -2.44"}], "lowest_complexes_found": [{"what": "the reactants' complex", "enthalpy_over_the_free_reactants_at_298_K_kJ_mol": {"ωB97M-V": -94.1, "PW6B95-D3(BJ)": -98.0, "PBE0-D3(BJ)": -88.4, "r²SCAN-D4": -89.4, "range": "9.6 kJ/mol, 10% of their mean size", "signs": "agree"}, "entropy_at_298_K_J_mol_K": -252.2, "parting": ["Al–C 1.96 Å, order 1.14", "H–O 0.96 Å, order 0.90"], "forming": ["Al–O 1.97 Å, order 0.47", "H–C 3.28 Å, order 0.00"], "charge_on_the_first_reactants_atoms_e": -0.16}]}], "rates": {"°C": [100, 200, 300, 400], "log10_rate_constant_cm3_per_molecule_and_s": {"ωB97M-V": [-14.3, -15.2, -15.7, -16.0], "PW6B95-D3(BJ)": [-13.5, -14.6, -15.2, -15.6], "PBE0-D3(BJ)": [-13.4, -14.5, -15.2, -15.6], "r²SCAN-D4": [-12.6, -13.8, -14.6, -15.1], "range": [1.7, 1.4, 1.1, 0.9]}, "ωB97M-V_log10_chance_per_collision": [-4.7, -5.6, -6.2, -6.6], "ωB97M-V_limited_at_300_°C_by": "a saddle", "ωB97M-V_tunnelling_factor_at_the_highest_saddle": [1.0, 1.0, 1.0, 1.0]}, "doubts": ["Some of these results are doubtful; see the notes after them."], "notes_on_the_results": {"doubts": ["In the product the new group has bent back and binds the metal again (Al–H 2.11 Å, order 0.18), which lowers its enthalpy and entropy. A surface may not allow that, unless it's by a neighbouring group of the site itself.", "Its highest saddle lies below the free reactants in electronic energy, where transition-state theory overstates the rate. No barrier was sought on the way into the complex before it."]}, "run_times": ["search over shapes, conformers and spins, with the learned potential OrbMol-v2, 3 runs (5 to 20 atoms): 9 to 97 s each on 4 vCPUs (AMD EPYC, Intel Xeon).", "ωB97X-D3(BJ) relaxations and vibrations, and single points in four functionals, in PySCF, 2 runs (14 to 20 atoms): 726 to 922 s each on 8 vCPUs (AMD EPYC).", "search over shapes, conformers and spins, with the learned potential OrbMol-v2 (29 atoms): 161 s on 16 vCPUs (AMD EPYC).", "ωB97X-D3(BJ) relaxations and vibrations, and single points in four functionals, in PySCF (29 atoms): 2,656 s on 32 vCPUs (AMD EPYC).", "ωB97X-D3(BJ) relaxations and vibrations, and single points in four functionals, in PySCF (5 atoms): 15 s on 4 vCPUs (AMD EPYC).", "search for a reaction's path, with the learned potential OrbMol-v2, 2 runs (34 atoms): 1,794 to 1,858 s each on 16 vCPUs (AMD EPYC).", "ωB97X-D3(BJ) saddle search and vibrations, and single points in four functionals, in PySCF (34 atoms): 3,810 s on 32 vCPUs (AMD EPYC).", "ωB97X-D3(BJ) relaxation of a complex, its vibrations, and single points in four functionals, in PySCF (34 atoms): 3,440 s on 32 vCPUs (AMD EPYC)."]}